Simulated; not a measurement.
{"material": "F-43m SiGe(110) on Pmc2₁ InGaN₂(100) [wurtzite (11-20)]", "family": "junctions of semiconductors and insulators", "design": {"substrate": "InGaN2", "film": "SiGe", "fit": 1}, "method": "One abrupt interface between two stoichiometric slabs in vacuum, at 0 K, with the film strained to the substrate. Indices are on the axes of each space group's standard setting. Each crystal was relaxed beforehand in r²SCAN+rVV10 in VASP. The learned potential PET-MAD ranked its faces and endings, and with D3 chose the arrangement, and but for magnetic metals and some other magnets set the film's thinning and inner displacements and each slab's far face, which DFT holds as they are. r²SCAN+rVV10 in our DFT code (PAW, 480 eV, dipole correction) relaxed up to 6 Å on each side of the interface, and the same atoms of each slab alone, for up to three pairs of endings. The values are those of the pair with the highest work of separation less the cost of its two cuts, which is the potential's less what the bare slabs gain in DFT. Band edges are those of the unstrained bulk crystals in HSE06, plus any spin–orbit shift from r²SCAN in VASP, lined up by the atoms' potentials in each slab's middle, and followed to the interface along any field there.", "check_against_measurements": {"summary": "The valence offsets were compared with published measurements on 103 pairs, whatever face was measured, and the conduction offsets on 40, many of them derived from measured gaps. They were 0.91 and 0.93 eV off (root mean square). Half of the valence offsets were within 0.38 eV, but 19 missed by over 1 eV, and the worst by 3.9 eV. Sorted afterwards, those with a face that is said to be made neutral by a partly filled plane, or with a warning of a field, did no better than predicting no change, and those with a gap of over 6 eV were about 1.2 eV off. The work and the dipole are unchecked. About a fifth of the library was added after this comparison: most of its magnets, ordered alloys and semimetals, every crystal of over 24 atoms, and those with Pr, Nd or a noble gas.", "properties": {"valence offset": {"bar": "missed, with a mean error in a change of 0.92 eV, against a bar of 0.35 and 1.76 for predicting no change", "least_change_taken_as_resolved": "0.95 eV"}, "conduction offset": {"bar": "missed, with a mean error in a change of 0.70 eV, against a bar of 0.35 and 1.42 for predicting no change", "least_change_taken_as_resolved": "0.95 eV"}}}, "known_limit": "Our DFT code often warns that a k-mesh, which is shifted off Γ, lacks the crystal's symmetry. For 107 bulk crystals with that warning, the HSE06 gaps were within 0.1 eV of VASP's. Its effect on the slabs is untested.", "warnings": ["Under this face, InGaN₂'s ordered cell has planes with unlike shares of In and Ga, where a random alloy's are alike. So its bare levels and the values belong to this ordering and ending, and needn't be the alloy's.", "InGaN₂ is a small ordered cell, which stands for a crystal whose mixed atoms are usually disordered. Its gap and band edges may differ from a random one's by a few tenths of an eV.", "Nothing tests how far the two crystals would react in time, or whether this interface could be grown. Other faces, endings or oxygen contents can give very different values."], "caution": "Some of these results are doubtful; see the notes after them.", "substrate": {"formula": "InGaN2", "space_group": "Pmc2_1", "lattice_lengths_A": [3.341, 5.848, 5.45], "face": "(100)", "cells_in_the_ending": 1, "outer_planes_before_relaxing": "In₂N₂, Ga₂N₂ at 1.7 Å", "on_the_relaxed_bare_face": "each element's outermost atom lies at a depth of 0.0 Å for N, 0.1 Å for In and 1.6 Å for Ga", "hse06_gap_eV": 1.59, "r2scan_rvv10_gap_without_spin_orbit_coupling_eV": 0.82, "spin_orbit_coupling_included": true, "bare_ionisation_energy_eV": 5.53, "bare_electron_affinity_eV": 3.94}, "film": {"formula": "SiGe", "space_group": "F-43m", "lattice_lengths_A": [5.53, 5.53, 5.53], "face": "(110)", "cells_in_the_ending": 1, "outer_planes_before_relaxing": "SiGe, SiGe at 2.0 Å", "on_the_relaxed_bare_face": "each element's outermost atom lies at a depth of 0.0 Å for Ge and 0.8 Å for Si", "note": "The lattice lengths are the unstrained crystal's, and the bare levels the strained film's.", "hse06_gap_eV": 1.01, "r2scan_rvv10_gap_without_spin_orbit_coupling_eV": 0.72, "spin_orbit_coupling_included": true, "bare_ionisation_energy_eV": 5.12, "bare_electron_affinity_eV": 4.11}, "fit": "3 cells of SiGe(110) on 2 of InGaN₂(100), with [001] along [001], in 63.7 Å² and 190 atoms; the film is strained by −0.3% and −1.5% in the plane and +0.7% along its normal", "values": {"valence_offset_eV": 1.35, "conduction_offset_eV": 0.76, "work_of_separation_J_per_m2": 2.17, "shortest_distance_across_A": 1.72, "interface_dipole_eV": 0.93, "alignment": "staggered (type II), with the lower conduction edge in InGaN₂ and the higher valence edge in SiGe"}, "standard_errors": {"valence_offset_eV": 0.2, "conduction_offset_eV": 0.2, "interface_dipole_eV": 0.2}, "definitions": {"valence_offset_eV": "The film's valence edge less the substrate's.", "conduction_offset_eV": "The film's conduction edge less the substrate's.", "work_of_separation_J_per_m2": "The energy to part the interface into two relaxed slabs, with the film still strained.", "shortest_distance_across_A": "The shortest distance between an atom of the substrate and one of the film.", "interface_dipole_eV": "How far joining raises the film's levels against the substrate's, from where a common vacuum level puts them.", "standard_errors": "Rough allowances for tied endings, a field in a slab, charge in r²SCAN's bands or a semimetal's gap on the k-mesh. They aren't statistical, and leave out the method's own error."}, "search": ["the learned potential PET-MAD, with D3's dispersion, relaxed 32 placings of 2 pairs of endings, and has a work of separation of 2.08 J/m² for this one", "InGaN₂ ends, before relaxing and in one cell of its face, in In₂N₂, Ga₂N₂ at 1.7 Å", "SiGe ends, before relaxing and in one cell of its face, in SiGe, SiGe at 2.0 Å", "InGaN₂'s indices are on its ordered cell's axes, and its (100) is the (11-20) face of its parent wurtzite", "the far face of SiGe, away from the interface, is capped with hydrogen, which the count of atoms includes"], "other_endings": ["in the same DFT with InGaN₂ ending in Ga₂N₂, In₂N₂ at 1.7 Å, which ranks 0.16 J/m² behind: valence offset +1.87 eV, conduction offset +1.29 eV, dipole +0.28 eV and work of separation 2.02 J/m², with a bare ionisation energy of 6.71 eV for InGaN₂ and Si–N nearest across (its joined cell's furthest atom, of Si, moved 0.92 Å; less sure, for charge in r²SCAN's own bands and states deep in a bare slab's gap)"], "bonding": "shortest distance across 1.72 Å (Si–N, the film's atom first); contacts within 1.17 times their covalent radii and 0.7 Å of both atoms' shortest: Si–N 3.1 per nm² at 1.72–1.77 Å, Ge–N 1.6 per nm² at 1.97 Å, Si–In 1.6 per nm² at 2.44 Å, Ge–In 3.1 per nm² at 2.52–2.57 Å", "structure": {"cell_A": [[5.45, 0.0, 0.0], [0.0, 11.697, 0.0], [0.0, 0.0, 60.48]], "symbols": "Ga Ga N N In In N N Ga Ga N N In In N N Ga Ga N N In In N N Ga Ga N N In In N N Ga Ga N N In In N N Ga Ga N N In In N N Ga Ga N N In In N N Ga Ga N N In In N N Ga Ga N N In In N N Ga Ga N N In In N N Ga Ga N N In In N N Ga Ga N N In In N N Ga Ga N N In In N N Ga Ga N N In In N N Ge Si Ge Si Ge Si Ge Si Ge Si Ge Si Ge Si Ge Si Ge Si Ge Si Ge Si Ge Si H H Ge Si Ge Si Ge Si Ge Si Ge Si Ge Si Ge Si Ge Si Ge Si Ge Si Ge Si Ge Si H H Ge Si Ge Si Ge Si Ge Si Ge Si Ge Si Ge Si Ge Si Ge Si Ge Si Ge Si Ge Si H H", "substrate_atoms": 112, "positions_from_the_learned_potential_A": [[2.82, 3.64, 7.26], [0.09, 2.21, 7.26], [4.62, 3.78, 6.93], [1.89, 2.07, 6.93], [5.43, 4.88, 8.57], [2.7, 0.97, 8.57], [2.15, 4.76, 8.68], [4.87, 1.09, 8.68], [2.74, 3.85, 10.35], [0.01, 2.0, 10.35], [4.68, 3.78, 10.29], [1.96, 2.07, 10.3], [0.0, 4.84, 11.98], [2.73, 1.01, 11.98], [2.17, 4.77, 11.98], [4.9, 1.08, 11.98], [2.73, 3.86, 13.65], [0.01, 1.99, 13.65], [4.68, 3.76, 13.65], [1.95, 2.09, 13.65], [0.0, 4.84, 15.32], [2.73, 1.01, 15.32], [2.17, 4.77, 15.32], [4.9, 1.08, 15.32], [2.73, 3.86, 16.99], [0.01, 1.99, 16.99], [4.68, 3.76, 16.99], [1.95, 2.09, 16.99], [0.0, 4.84, 18.66], [2.73, 1.01, 18.66], [2.17, 4.77, 18.66], [4.9, 1.08, 18.66], [2.73, 3.86, 20.34], [0.01, 1.99, 20.34], [4.68, 3.76, 20.34], [1.95, 2.09, 20.34], [0.0, 4.84, 22.01], [2.73, 1.01, 22.01], [2.17, 4.77, 22.01], [4.9, 1.08, 22.01], [2.73, 3.86, 23.68], [0.01, 1.99, 23.68], [4.68, 3.76, 23.68], [1.95, 2.09, 23.68], [5.43, 4.84, 25.35], [2.72, 1.02, 25.37], [2.14, 4.78, 25.35], [4.87, 1.05, 25.24], [2.63, 3.84, 26.98], [5.37, 1.97, 26.89], [4.58, 3.74, 26.95], [1.85, 2.1, 27.04], [4.76, 4.55, 28.88], [2.67, 1.0, 28.74], [2.55, 4.92, 28.87], [4.65, 0.92, 28.22], [2.82, 9.48, 7.26], [0.09, 8.06, 7.26], [4.62, 9.63, 6.93], [1.89, 7.91, 6.93], [5.43, 10.72, 8.57], [2.7, 6.82, 8.57], [2.15, 10.61, 8.68], [4.87, 6.94, 8.68], [2.74, 9.7, 10.35], [0.01, 7.85, 10.35], [4.68, 9.63, 10.29], [1.96, 7.92, 10.3], [0.0, 10.69, 11.98], [2.73, 6.86, 11.98], [2.17, 10.62, 11.98], [4.9, 6.93, 11.98], [2.73, 9.71, 13.65], [0.01, 7.84, 13.65], [4.68, 9.61, 13.65], [1.95, 7.93, 13.65], [0.0, 10.69, 15.32], [2.73, 6.86, 15.32], [2.17, 10.62, 15.32], [4.9, 6.93, 15.32], [2.73, 9.71, 16.99], [0.01, 7.84, 16.99], [4.68, 9.61, 16.99], [1.95, 7.93, 16.99], [0.0, 10.69, 18.66], [2.73, 6.86, 18.66], [2.17, 10.62, 18.66], [4.9, 6.93, 18.66], [2.73, 9.71, 20.34], [0.01, 7.84, 20.34], [4.68, 9.61, 20.34], [1.95, 7.93, 20.34], [0.0, 10.69, 22.01], [2.73, 6.86, 22.01], [2.17, 10.62, 22.01], [4.9, 6.93, 22.01], [2.73, 9.71, 23.68], [0.01, 7.84, 23.68], [4.68, 9.61, 23.68], [1.95, 7.93, 23.68], [5.43, 10.67, 25.37], [2.74, 6.84, 25.32], [2.17, 10.61, 25.38], [4.91, 6.92, 25.35], [2.73, 9.67, 26.99], [0.06, 7.76, 27.02], [4.68, 9.49, 27.04], [1.99, 7.87, 27.02], [5.22, 10.7, 28.68], [2.89, 7.13, 28.78], [2.18, 10.36, 28.74], [5.02, 6.83, 28.74], [3.13, 1.44, 52.31], [4.48, 3.39, 52.33], [0.38, 11.18, 50.37], [1.76, 1.44, 50.37], [3.11, 1.43, 48.4], [4.48, 11.18, 48.4], [0.39, 11.18, 46.43], [1.76, 1.43, 46.43], [3.11, 1.43, 44.46], [4.48, 11.18, 44.46], [0.39, 11.18, 42.49], [1.76, 1.43, 42.49], [3.11, 1.43, 40.52], [4.48, 11.18, 40.52], [0.39, 11.18, 38.55], [1.76, 1.43, 38.55], [3.11, 1.43, 36.58], [4.48, 11.18, 36.58], [0.41, 11.13, 34.68], [1.72, 1.44, 34.67], [3.1, 1.46, 32.76], [4.35, 11.13, 32.87], [0.36, 11.07, 31.12], [1.58, 1.37, 30.93], [2.21, 1.44, 53.55], [5.38, 3.39, 53.52], [3.13, 5.34, 52.31], [4.48, 7.29, 52.33], [0.38, 3.38, 50.37], [1.76, 5.33, 50.37], [3.11, 5.33, 48.4], [4.48, 3.38, 48.4], [0.39, 3.38, 46.43], [1.76, 5.33, 46.43], [3.11, 5.33, 44.46], [4.48, 3.38, 44.46], [0.39, 3.38, 42.49], [1.76, 5.33, 42.49], [3.11, 5.33, 40.52], [4.48, 3.38, 40.52], [0.39, 3.38, 38.55], [1.76, 5.33, 38.55], [3.11, 5.33, 36.58], [4.48, 3.38, 36.58], [0.42, 3.43, 34.66], [1.81, 5.38, 34.54], [3.18, 5.39, 32.52], [4.45, 3.42, 32.77], [0.35, 3.35, 30.89], [1.87, 5.1, 30.49], [2.21, 5.34, 53.55], [5.38, 7.29, 53.52], [3.13, 9.24, 52.31], [4.48, 11.19, 52.33], [0.38, 7.28, 50.37], [1.76, 9.23, 50.37], [3.11, 9.23, 48.4], [4.48, 7.28, 48.4], [0.39, 7.28, 46.43], [1.76, 9.23, 46.43], [3.11, 9.23, 44.46], [4.48, 7.28, 44.46], [0.39, 7.28, 42.49], [1.76, 9.23, 42.49], [3.11, 9.23, 40.52], [4.48, 7.28, 40.52], [0.39, 7.28, 38.55], [1.76, 9.23, 38.55], [3.11, 9.23, 36.58], [4.48, 7.28, 36.58], [0.37, 7.28, 34.56], [1.8, 9.18, 34.53], [3.1, 9.17, 32.45], [4.61, 7.32, 32.46], [0.53, 7.24, 30.36], [1.92, 9.48, 30.25], [2.21, 9.24, 53.55], [5.38, 11.19, 53.52]], "relaxed_positions_A": [[2.82, 3.64, 7.26], [0.09, 2.21, 7.26], [4.62, 3.78, 6.93], [1.89, 2.07, 6.93], [5.43, 4.88, 8.57], [2.7, 0.97, 8.57], [2.15, 4.76, 8.68], [4.87, 1.09, 8.68], [2.74, 3.85, 10.35], [0.01, 2.0, 10.35], [4.68, 3.78, 10.29], [1.96, 2.07, 10.3], [0.0, 4.84, 11.98], [2.73, 1.01, 11.98], [2.17, 4.77, 11.98], [4.9, 1.08, 11.98], [2.73, 3.86, 13.65], [0.01, 1.99, 13.65], [4.68, 3.76, 13.65], [1.95, 2.09, 13.65], [0.0, 4.84, 15.32], [2.73, 1.01, 15.32], [2.17, 4.77, 15.32], [4.9, 1.08, 15.32], [2.73, 3.86, 16.99], [0.01, 1.99, 16.99], [4.68, 3.76, 16.99], [1.95, 2.09, 16.99], [0.0, 4.84, 18.66], [2.73, 1.01, 18.66], [2.17, 4.77, 18.66], [4.9, 1.08, 18.66], [2.73, 3.86, 20.34], [0.01, 1.99, 20.34], [4.68, 3.76, 20.34], [1.95, 2.09, 20.34], [0.0, 4.84, 22.01], [2.73, 1.01, 22.01], [2.17, 4.77, 22.01], [4.9, 1.08, 22.01], [2.73, 3.86, 23.68], [0.01, 1.99, 23.68], [4.68, 3.76, 23.68], [1.95, 2.09, 23.68], [5.41, 4.82, 25.36], [2.71, 1.03, 25.43], [2.11, 4.79, 25.32], [4.86, 1.05, 25.2], [2.6, 3.92, 26.97], [5.31, 1.95, 26.89], [4.53, 3.74, 26.97], [1.76, 2.2, 27.03], [4.75, 4.61, 28.89], [2.69, 1.41, 28.79], [2.56, 5.0, 28.89], [4.39, 0.73, 27.96], [2.82, 9.48, 7.26], [0.09, 8.06, 7.26], [4.62, 9.63, 6.93], [1.89, 7.91, 6.93], [5.43, 10.72, 8.57], [2.7, 6.82, 8.57], [2.15, 10.61, 8.68], [4.87, 6.94, 8.68], [2.74, 9.7, 10.35], [0.01, 7.85, 10.35], [4.68, 9.63, 10.29], [1.96, 7.92, 10.3], [0.0, 10.69, 11.98], [2.73, 6.86, 11.98], [2.17, 10.62, 11.98], [4.9, 6.93, 11.98], [2.73, 9.71, 13.65], [0.01, 7.84, 13.65], [4.68, 9.61, 13.65], [1.95, 7.93, 13.65], [0.0, 10.69, 15.32], [2.73, 6.86, 15.32], [2.17, 10.62, 15.32], [4.9, 6.93, 15.32], [2.73, 9.71, 16.99], [0.01, 7.84, 16.99], [4.68, 9.61, 16.99], [1.95, 7.93, 16.99], [0.0, 10.69, 18.66], [2.73, 6.86, 18.66], [2.17, 10.62, 18.66], [4.9, 6.93, 18.66], [2.73, 9.71, 20.34], [0.01, 7.84, 20.34], [4.68, 9.61, 20.34], [1.95, 7.93, 20.34], [0.0, 10.69, 22.01], [2.73, 6.86, 22.01], [2.17, 10.62, 22.01], [4.9, 6.93, 22.01], [2.73, 9.71, 23.68], [0.01, 7.84, 23.68], [4.68, 9.61, 23.68], [1.95, 7.93, 23.68], [5.41, 10.68, 25.41], [2.75, 6.82, 25.29], [2.15, 10.61, 25.41], [4.9, 6.9, 25.35], [2.74, 9.57, 26.95], [0.07, 7.74, 27.02], [4.7, 9.47, 27.02], [1.97, 7.82, 26.96], [4.74, 10.58, 28.86], [2.94, 7.25, 28.75], [2.76, 9.55, 29.09], [5.04, 6.83, 28.79], [3.17, 1.4, 52.36], [4.52, 3.35, 52.37], [0.43, 11.14, 50.41], [1.8, 1.39, 50.42], [3.15, 1.39, 48.44], [4.53, 11.14, 48.45], [0.43, 11.13, 46.48], [1.8, 1.39, 46.48], [3.16, 1.39, 44.51], [4.53, 11.13, 44.51], [0.43, 11.13, 42.54], [1.8, 1.39, 42.54], [3.16, 1.39, 40.57], [4.53, 11.13, 40.57], [0.43, 11.13, 38.6], [1.8, 1.39, 38.6], [3.16, 1.39, 36.63], [4.53, 11.13, 36.63], [0.43, 11.11, 34.69], [1.77, 1.39, 34.71], [3.14, 1.42, 32.78], [4.42, 11.09, 32.83], [0.44, 11.08, 31.04], [1.61, 1.41, 30.98], [2.26, 1.4, 53.59], [5.42, 3.35, 53.56], [3.17, 5.3, 52.36], [4.52, 7.24, 52.37], [0.43, 3.34, 50.41], [1.8, 5.29, 50.42], [3.15, 5.29, 48.44], [4.53, 3.34, 48.45], [0.43, 3.34, 46.48], [1.8, 5.29, 46.48], [3.16, 5.29, 44.51], [4.53, 3.34, 44.51], [0.43, 3.34, 42.54], [1.8, 5.29, 42.54], [3.16, 5.29, 40.57], [4.53, 3.34, 40.57], [0.43, 3.34, 38.6], [1.8, 5.29, 38.6], [3.16, 5.29, 36.63], [4.53, 3.34, 36.63], [0.45, 3.37, 34.7], [1.83, 5.32, 34.61], [3.17, 5.34, 32.58], [4.48, 3.39, 32.81], [0.34, 3.38, 30.89], [1.88, 5.13, 30.52], [2.26, 5.3, 53.59], [5.42, 7.25, 53.56], [3.17, 9.19, 52.36], [4.52, 11.14, 52.37], [0.43, 7.24, 50.41], [1.8, 9.19, 50.42], [3.15, 9.19, 48.44], [4.53, 7.24, 48.45], [0.43, 7.24, 46.48], [1.8, 9.19, 46.48], [3.16, 9.19, 44.51], [4.53, 7.24, 44.51], [0.43, 7.24, 42.54], [1.8, 9.19, 42.54], [3.16, 9.19, 40.57], [4.53, 7.24, 40.57], [0.43, 7.24, 38.6], [1.8, 9.19, 38.6], [3.16, 9.19, 36.63], [4.53, 7.24, 36.63], [0.43, 7.23, 34.63], [1.82, 9.15, 34.62], [3.16, 9.09, 32.61], [4.63, 7.23, 32.57], [0.54, 7.21, 30.47], [1.9, 9.33, 30.56], [2.26, 9.2, 53.59], [5.42, 11.15, 53.56]], "largest_force_eV_per_A": 0.024}, "notes_on_the_results": {"warnings": ["Alone, the slab of SiGe has states deep in its gap, as a face that isn't fully reconstructed does. Its bare levels, the dipole and the work may therefore be far from a real surface's, and so may the line-up where the crystals hardly bond.", "In r²SCAN's narrower gaps the two crystals' bands overlap, so charge that passes between them may make the offsets too small.", "The joined cell has rearranged, moving an atom of N in InGaN₂ by 1.3 Å, and another search could end elsewhere."]}, "run_times": ["structure search with the learned potential PET-MAD and D3 (190 atoms): 344 s on 16 vCPUs (AMD EPYC).", "r²SCAN+rVV10 potentials and edges of a bulk crystal in our DFT code, 2 runs (2 to 8 atoms): 3 to 4 s each on 16 vCPUs (AMD EPYC).", "HSE06 band edges of a bulk crystal in our DFT code, 2 runs (2 to 8 atoms): 4 to 22 s each on 16 vCPUs (AMD EPYC).", "r²SCAN+rVV10 relaxation of a slab in our DFT code, 5 runs (78 to 190 atoms): 77 to 1,220 s each on 16 vCPUs (AMD EPYC).", "r²SCAN+rVV10 single point of a slab in our DFT code, 5 runs (78 to 190 atoms): 47 to 224 s each on 16 vCPUs (AMD EPYC, Intel Xeon)."]}